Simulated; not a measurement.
{"formula": "YTi2Ru3", "space_group": "P4/mmm", "property": "plasma frequency and Fermi velocity", "method": {"name": "r²SCAN", "program": "The DFT code and BoltzTraP2 26.3.1", "known_error": "In our tests on 28 metals, its plasma frequencies missed the measured ones by 13% in the median and were mostly too high, most of all in the magnets Fe and FeSn, at 1.7 and 2.6 times the measured."}, "notes": ["BoltzTraP2 interpolated the bands from 216 irreducible k-points. The sums over the Fermi surface are at 300 K, without spin–orbit coupling. The plasma frequency is Drude's, unscreened. All electrons are taken to have one mean free path λ, which isn't calculated. Correlations that make electrons heavier are left out."], "values": {"plasma_frequency_eV": 4.96, "rms_fermi_velocity_1e5_m_per_s": 6.87, "resistivity_times_mean_free_path_1e-16_ohm_m2": 14.5, "lowest_plasma_frequency_eV": 4.59, "highest_plasma_frequency_eV": 5.13, "resistivity_times_mean_free_path_along_best_axis_1e-16_ohm_m2": 13.8, "resistivity_times_mean_free_path_along_worst_axis_1e-16_ohm_m2": 16.2}, "structure": {"cell": {"a": 3.143, "c": 9.73}, "sites": [["Y", "1a", 0, 0, 0], ["Ti", "2g", 0, 0, 0.3416], ["Ru", "1d", 0.5, 0.5, 0.5], ["Ru", "2h", 0.5, 0.5, 0.1961]], "relaxed_in": "r²SCAN", "starting_structure": "a guess, made by putting other elements into a known structure and scaling its cell"}, "ground_state": {"method": "r²SCAN", "program": "dft", "energy_above_hull_meV_per_atom": 53, "magnetic_order": "none"}, "notes_on_the_results": {"notes": ["The plasma frequency is 5.13 eV in the ab plane and 4.59 along c, with a root mean square of 4.96. On their own k-mesh, these sums have 0.32 states per eV and atom at the Fermi level.", "The resistivity times λ is 13.8 × 10⁻¹⁶ Ω m² in the ab plane and 16.2 along c, with a harmonic mean of 14.5."]}, "run_times": {"this_property": ["r²SCAN single point with band energies, 3 runs (6 atoms, 486 k-points): from 10 s (bands at 84 k-points) to 21 s (bands at 320 k-points) on 4 vCPUs (AMD EPYC), summing to 43 s.", "BoltzTraP2, band interpolation and Boltzmann transport, 2 runs (6 atoms, 5 bands): 11 s (84 irreducible k-points) and 11 s (216 irreducible k-points) on 4 vCPUs (AMD EPYC).", "Together these used 4.3 vCPU-minutes."]}}